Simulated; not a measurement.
{"property": "how strain changes a point defect's energies", "host": "α-Al2O3", "formula": "Al2O3", "defect": "Y on a site of Al paired with a vacancy of Al", "symbol": "Y_Al–v_Al", "method": "Plane-wave PAW DFT, in a supercell of 190 sites with one k-point away from Γ, Gaussian smearing of 0.01 eV and no symmetry, at 0 K and without vibrations, dispersion or spin–orbit coupling. Each charge starts from its own lowest site, structure and spin, which a search of many sites, rebonded shapes and random moves had found in r²SCAN and HSE06, without strain and with an older build. HSE06 relaxed the atoms to 0.005 eV/Å without strain, and to 0.01 at each strain of the series. DD-r²SCAN and r²SCAN each moved the atoms again, without strain. Each method has its own lattice and elastic constants, and its cutoff's middle is 510 eV in HSE06, 570 eV in DD-r²SCAN and 570 eV in r²SCAN. DD-r²SCAN is a dielectric-dependent global hybrid on r²SCAN, whose 32.2% of exact exchange is the inverse of r²SCAN's optical permittivity. G₀W₀ gives only the slope of the host's gap, on r²SCAN's orbitals and lattice and among 4×4×4 k-points. Each relaxed cell was searched for lower electronic states. A strained one starts from the unstrained structure and magnetic order, so another form may come lower under strain. Dipoles come from the stress less the perfect supercell's, averaged over the defect's own symmetry. Charged formation energies have Kumagai and Oba's correction, with r²SCAN's static permittivity and its slope in the strain. Their dipoles take the band edge's own slope, in place of the program's estimated offset.", "known_error": "Against measurements, and as a share of their mean size, HSE06 missed the volumes of 12 dopants in Si, Ge, GaAs and diamond by 20% on average, the pressure shifts of 16 levels in Si, Ge, GaAs and InP by 19%, and the traceless dipoles of 6 defects in Si and diamond by 26%, with every clear sign right. Most of those levels' shifts are largely the band's own. No other host was checked, and so no oxide or nitride.", "definitions": "Strain and stress are positive in tension. The conventional cell's a lies along x and its b in the plane of x and y, and tensors are listed as xx, yy, zz, yz, xz and xy. The elastic dipole is minus the formation energy's slope in the strain, with the atoms' chemical potentials fixed. The relaxation volume is that energy's slope in the pressure, where 1 Å³ is 6.24 meV/GPa. It's the crystal's change of volume at a fixed number of sites. An atom's listed neighbours are only its nearest, and may leave out bonds that are over about a tenth longer. So these volumes and the series leave out the new site that a vacancy's atom may take elsewhere, which its formation volume and enthalpy would include. A charged defect's values depend on where its electrons go, and have the Fermi level tied to the valence band's top unless they name the conduction band. Where a strain splits either edge, dipoles and slopes take its mean, while the series takes the highest valence state and the lowest conduction one. Under biaxial strain the crystal is a film on the named plane with a free face, and under uniaxial stress a bar along the named direction with free sides, both by linear elasticity. Slopes are for the printed orientation under each equivalent plane or direction. The series takes at each sign the one that lowers the energy most, as if the defect could turn. Each charge is oriented and turned by itself, so the difference of two charges' printed slopes needn't be a level's. The values hold only for the printed form and its copies under the host's symmetry. Any form on an unlike site or along an unlike bond wasn't strained, though it can lie close in energy and have slopes of the other sign.", "notes": ["By the search it can also take the charge 0, +1, +2 and +3, at which it wasn't strained."], "host_crystal": {"space_group": "R-3c", "a_b_c_Å": {"HSE06": [4.753, 4.753, 12.98], "DD-r²SCAN": [4.719, 4.719, 12.89], "r²SCAN": [4.759, 4.759, 12.996]}, "volume_per_atom_Å3": {"HSE06": 8.46, "DD-r²SCAN": 8.29, "r²SCAN": 8.5}, "bulk_modulus_GPa": {"HSE06": 258, "DD-r²SCAN": 277, "r²SCAN": 255}, "elastic_constants_in_HSE06_GPa": {"C11": 500, "C12": 166, "C13": 121, "C14": 21, "C24": -21, "C33": 503, "C44": 150, "C56": 21, "C66": 167}, "band_gap_eV": {"HSE06": 8.17, "DD-r²SCAN": 10.51, "r²SCAN": 7.15}, "gap_under_pressure_meV_per_GPa": {"HSE06": 51.3, "DD-r²SCAN": 50.2, "r²SCAN": 49.6, "G₀W₀": 56.8}, "dipole_to_add_per_unit_charge_for_the_conduction_band_in_HSE06_eV": [17.6, 17.6, 5.3, 0.0, 0.0, 0.0]}, "states": [{"charge": -1, "net_spin_μB": 0, "structure_in_HSE06": {"point_group_within_0.1_Å": "1", "in_words": "One Y has 5 O at 2.09 to 2.22 Å, 1 O at 2.41 Å and 2 Al at 2.90 to 3.02 Å, and lies 0.44 Å from a site of Al, which in the perfect crystal has 6 neighbours at a mean 1.91 Å. One Al lies between the sites, with 6 O at 1.86 to 1.98 Å. A site of Al, which in the perfect crystal has 6 neighbours at a mean 1.91 Å, is empty, with 3 O at 1.89 to 1.90 Å and 3 O at 2.11 to 2.12 Å from its middle. A site of Al, which in the perfect crystal has 6 neighbours at a mean 1.91 Å, is empty, with 6 O at 1.78 to 2.08 Å from its middle. The host's other largest moves are O by 0.75 Å and O by 0.44 Å.", "nearest_atoms_Å": ["Al 0.00 -0.60 0.74", "Y 0.02 1.77 -1.98", "O 0.98 -0.03 -2.67", "O -0.75 0.82 -0.21", "O 0.94 -1.47 -2.66", "O 0.73 -2.08 1.62", "O -0.91 -1.94 -0.34", "O 0.93 0.79 1.64", "O -1.68 -0.50 1.65", "O 1.69 -0.70 -0.28", "O -1.89 2.29 -2.67", "O -1.48 -0.49 -2.77", "O -0.79 -1.92 3.99", "O 1.54 -0.59 3.99", "O -0.77 0.75 3.99", "O 0.99 3.62 -2.64", "O 1.53 2.18 -0.41", "O -0.78 3.42 -0.41", "Al -0.03 2.20 0.89", "Al 2.36 3.54 -1.28"]}, "Bader_charges_and_volumes_in_HSE06": "Y +2.25 e and 11.2 Å³; Al +2.59 e and 3.2 Å³; the perfect host's Al +2.59 e and 3.1 Å³; the perfect host's O -1.72 e and 12.0 Å³", "elastic_dipole_eV": {"HSE06": [31.7, 17.9, 28.2, 2.8, 4.1, -3.3], "DD-r²SCAN": [33.2, 18.7, 28.9, 2.8, 4.3, -3.9], "r²SCAN": [31.4, 17.5, 27.1, 2.7, 4.1, -3.6]}, "relaxation_volume_Å3": {"HSE06": 16.2, "DD-r²SCAN": 15.6, "r²SCAN": 15.9}, "relaxation_volume_with_the_Fermi_level_at_the_conduction_band_Å3": {"HSE06": 8.0, "DD-r²SCAN": 7.6, "r²SCAN": 8.0}, "slopes_of_the_formation_energy": {"meV_per_%_of_biaxial_strain": {"(0 0 1)": {"HSE06": -360, "DD-r²SCAN": -379, "r²SCAN": -361}}, "meV_per_%_of_strain_under_uniaxial_stress": {"[1 0 0]": {"HSE06": -211, "DD-r²SCAN": -222, "r²SCAN": -212}, "[0 1 0]": {"HSE06": -128, "DD-r²SCAN": -140, "r²SCAN": -132}, "[1 1 0]": {"HSE06": -40, "DD-r²SCAN": -39, "r²SCAN": -38}}}}, {"charge": -3, "net_spin_μB": 0, "structure_in_HSE06": {"point_group_within_0.1_Å": "1", "in_words": "One Y has 6 O at 1.97 to 2.38 Å, and lies 0.35 Å from a site of Al, which in the perfect crystal has 6 neighbours at a mean 1.91 Å. One Al lies between the sites, with 6 O at 1.85 to 1.96 Å. A site of Al, which in the perfect crystal has 6 neighbours at a mean 1.91 Å, is empty, with 3 O at 1.89 to 1.91 Å and 3 O at 2.11 to 2.12 Å from its middle. A site of Al, which in the perfect crystal has 6 neighbours at a mean 1.91 Å, is empty, with 6 O at 1.92 to 2.16 Å from its middle. The host's other largest moves are O by 0.43 Å.", "nearest_atoms_Å": ["Al 0.00 -0.61 0.72", "Y -0.02 1.82 -1.94", "O -0.75 0.81 -0.18", "O 0.74 -2.10 1.60", "O 0.95 0.77 1.63", "O -1.68 -0.52 1.66", "O -0.91 -1.96 -0.33", "O 1.65 -0.71 -0.33", "O 1.04 0.39 -2.79", "O -1.48 -0.50 -2.71", "O -1.92 2.29 -2.68", "O -0.77 -1.93 3.97", "O 1.55 -0.61 3.97", "O -0.75 0.74 3.98", "O 0.76 -2.03 -2.76", "O 1.02 3.62 -2.67", "O 1.55 2.20 -0.39", "O -0.79 3.44 -0.38"]}, "Bader_charges_and_volumes_in_HSE06": "Y +2.22 e and 10.9 Å³; Al +2.58 e and 3.2 Å³", "elastic_dipole_eV": {"HSE06": [41.5, 34.9, 22.1, 1.8, -2.2, -4.0], "DD-r²SCAN": [43.8, 36.8, 23.1, 1.8, -2.4, -4.3], "r²SCAN": [41.0, 34.4, 20.7, 1.7, -2.2, -4.2]}, "relaxation_volume_Å3": {"HSE06": 20.2, "DD-r²SCAN": 19.8, "r²SCAN": 19.9}, "relaxation_volume_with_the_Fermi_level_at_the_conduction_band_Å3": {"HSE06": -4.4, "DD-r²SCAN": -4.3, "r²SCAN": -4.0}, "slopes_of_the_formation_energy": {"meV_per_%_of_biaxial_strain": {"(0 0 1)": {"HSE06": -658, "DD-r²SCAN": -695, "r²SCAN": -656}}, "meV_per_%_of_strain_under_uniaxial_stress": {"[1 0 0]": {"HSE06": -270, "DD-r²SCAN": -287, "r²SCAN": -271}, "[0 1 0]": {"HSE06": -252, "DD-r²SCAN": -269, "r²SCAN": -254}, "[1 1 0]": {"HSE06": -170, "DD-r²SCAN": -179, "r²SCAN": -169}}}}], "levels": [{"transition": "(-1/-3)", "above_the_valence_band_eV": {"HSE06": 1.96, "DD-r²SCAN": 2.93, "r²SCAN": 1.09}, "growth_of_its_distance_from_the_valence_band_meV_per_GPa": {"HSE06": 13, "DD-r²SCAN": 13, "r²SCAN": 12}, "growth_of_its_distance_from_the_conduction_band_meV_per_GPa": {"HSE06": 39, "DD-r²SCAN": 37, "r²SCAN": 37}}], "agreement_of_the_methods": "Each of the defect's volumes and slopes has 3 methods. Of the 14 that aren't close to zero, they agree on every sign, and their range is a median 5% of the largest size. They agree on the order of the charges' volumes.", "series_in_HSE06": {"hydrostatic_pressure": {"volume_change_%": [-1.5, 0.0, 1.5], "pressure_GPa": [3.99, 0.0, -3.74], "band_gap_eV": [8.369, 8.17, 7.973], "charge_-1": {"change_in_formation_energy_meV": [383, 0, -397], "mean_distance_from_Y_to_its_5_nearest_O_Å": [2.152, 2.161, 2.17], "mean_distance_from_an_empty_site_of_Al_to_its_neighbours_less_any_that_has_left_its_site_Å": [1.95, 1.965, 1.979]}, "charge_-3": {"change_in_formation_energy_meV": [481, 0, -490], "mean_distance_from_Y_to_its_4_nearest_O_Å": [2.097, 2.107, 2.117], "mean_distance_from_an_empty_site_of_Al_to_its_neighbours_less_any_that_has_left_its_site_Å": [1.991, 2.007, 2.023]}, "(-1/-3)_above_the_valence_band_eV": [2.012, 1.963, 1.917]}, "biaxial_strain_on_(0 0 1)": {"strain_%": [-2.0, -1.0, 0.0, 1.0, 2.0], "stress_GPa": [-13.01, -6.29, 0.0, 5.88, 11.37], "volume_change_per_unit_strain": 1.52, "band_gap_eV": [8.594, 8.408, 8.17, 7.843, 7.519], "rise_of_the_valence_top_beyond_its_mean_slope_meV": [222, 88, 0, -2, -6], "charge_-1": {"change_in_formation_energy_meV": [400, 247, 0, -378, -793], "mean_distance_from_Y_to_its_5_nearest_O_Å": [2.141, 2.151, 2.161, 2.172, 2.183], "mean_distance_from_an_empty_site_of_Al_to_its_neighbours_less_any_that_has_left_its_site_Å": [1.944, 1.954, 1.965, 1.976, 1.988]}, "charge_-3": {"change_in_formation_energy_meV": [566, 370, 0, -660, -1339], "mean_distance_from_Y_to_its_4_nearest_O_Å": [2.086, 2.096, 2.107, 2.119, 2.131], "mean_distance_from_an_empty_site_of_Al_to_its_neighbours_less_any_that_has_left_its_site_Å": [1.985, 1.996, 2.007, 2.019, 2.032]}, "(-1/-3)_above_the_valence_band_eV": [2.046, 2.025, 1.963, 1.822, 1.69]}, "uniaxial_stress_along_[1 0 0]_unless_another_is_named": {"strain_%": [-1.0, 0.0, 1.0], "stress_GPa": [-4.3, 0.0, 4.23], "volume_change_per_unit_strain": 0.53, "band_gap_eV": [8.242, 8.17, 8.053], "rise_of_the_valence_top_beyond_its_mean_slope_meV": [40, 0, 0], "charge_-1": {"direction": ["[1 1 0]", null, "[1 0 0]"], "change_in_formation_energy_meV": [-15, 0, -217], "mean_distance_from_Y_to_its_5_nearest_O_Å": [2.16, 2.161, 2.166], "mean_distance_from_an_empty_site_of_Al_to_its_neighbours_less_any_that_has_left_its_site_Å": [1.961, 1.965, 1.97]}, "charge_-3": {"direction": ["[1 1 0]", null, "[1 0 0]"], "change_in_formation_energy_meV": [39, 0, -274], "mean_distance_from_Y_to_its_4_nearest_O_Å": [2.103, 2.107, 2.112], "mean_distance_from_an_empty_site_of_Al_to_its_neighbours_less_any_that_has_left_its_site_Å": [2.003, 2.007, 2.013]}, "(-1/-3)_above_the_valence_band_eV": [1.99, 1.963, 1.935]}}, "run_times": ["HSE06 relaxation and search for lower states of the perfect supercell, in the DFT code (190 atoms): 35 s on one H200.", "HSE06 relaxation and search for lower states, in the DFT code, 2 runs (189 atoms): 29 to 30 s each on one H100.", "HSE06 relaxations and searches for lower states under strain of the perfect supercell, in the DFT code (190 atoms): 43 s on one H100.", "HSE06 relaxations and searches for lower states under strain of the perfect supercell, in the DFT code, 3 runs (190 atoms): 38 to 74 s each on one H200.", "HSE06 relaxations and searches for lower states under strain, in the DFT code, 2 runs (189 atoms): 163 to 172 s each on one H100.", "DD-r²SCAN relaxation and search for lower states of the perfect supercell, in the DFT code (190 atoms): 36 s on one H200.", "DD-r²SCAN relaxation and search for lower states, in the DFT code, 2 runs (189 atoms): 36 to 38 s each on one H100.", "r²SCAN relaxation and search for lower states of the perfect supercell, in the DFT code (190 atoms): 118 s on 8 vCPUs (AMD EPYC).", "r²SCAN relaxation and search for lower states, in the DFT code, 2 runs (189 atoms): 152 to 235 s each on 8 vCPUs (AMD EPYC 9755)."]}